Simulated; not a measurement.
{"material": "R-3m MoB₂(10-11) on R3m GeTe(11-20)", "family": "metals on semiconductors and insulators", "design": {"substrate": "GeTe", "film": "MoB2", "fit": 1}, "method": "One abrupt interface between two stoichiometric slabs in vacuum, at 0 K, with the film strained to the substrate. Indices are on the axes of each space group's standard setting. Each crystal was relaxed beforehand in r²SCAN+rVV10 in VASP. The learned potential PET-MAD ranked its faces and endings, and with D3 chose the arrangement, and but for magnetic metals and some other magnets set the film's thinning and inner displacements and each slab's far face, which DFT holds as they are. r²SCAN+rVV10 in our DFT code (PAW, 480 eV, dipole correction) relaxed up to 6 Å on each side of the interface, and the same atoms of each slab alone, for up to three pairs of endings. The values are those of the pair with the highest work of separation less the cost of its two cuts, which is the potential's less what the bare slabs gain in DFT. Band edges are those of the unstrained bulk crystals in HSE06, plus any spin–orbit shift, lined up by the atoms' potentials in each slab's middle, and followed to the interface along any field there. The spin–orbit shifts of GeTe are HSE06's own, on that build. They're how far the whole zone's edges move, against the mean potential, when the coupling is turned on.", "check_against_measurements": {"summary": "The barriers were compared with published measurements on 249 pairs, whatever face was measured and with a pair's two barriers related by its measured gap, and were 0.45 eV off for electrons and 0.53 for holes (root mean square), with the largest misses on wide gaps. Their differences between two substrates under one metal beat predicting none, though for electrons only narrowly without the gaps of over 5 eV, but those between two metals on one substrate didn't: they were 0.44 eV off against 0.38, though 70% of those measured at 0.2 eV or more had the right sign. The works were compared with those of 62 pairs, mostly from liquid drops on ceramics or glass and then raised by 28% (the median by which the solid metals' calculated surface energies exceed their liquids' measured surface tensions), and were 0.76 J/m² too high on average, most of all on nitrides, SiC and diamond, and their differences were worse than predicting none (1.04 against 0.54 J/m²). The dipole is unchecked. Where two metals' barriers were calculated to differ by 0.65 eV or more, the measured difference was typically a third of that, so a ranking of metals is the calculation's, and may not hold in real contacts. The 25 electron barriers that were calculated at 0.6 eV or less, with 1.5 eV or more for holes, were 0.5 eV too low on average. About a fifth of the library was added after this comparison: most of its magnets, ordered alloys and semimetals, every crystal of over 24 atoms, and those with Pr, Nd or a noble gas. Eleven electron barriers with those metals, seven of them Cr's, were then 0.77 eV off, or 0.43 without Cr on BN, which was 2.2 eV too low. Three more were stopped unfinished.", "properties": {"electron barrier": {"bar": "missed, with an error in a change of substrate of 0.63 eV, against a bar of 0.40 and 1.31 for predicting no change", "least_change_taken_as_resolved": "0.65 eV"}, "hole barrier": {"bar": "missed, with an error in a change of substrate of 0.80 eV, against a bar of 0.40 and 1.71 for predicting no change", "least_change_taken_as_resolved": "0.8 eV"}}, "failed": {"a barrier's change between two metals on one substrate": "an error of 0.44 eV, against a bar of 0.40 and 0.38 for predicting no change", "work of separation": "an error in a change of 1.04 J/m², against a bar of 0.45 and 0.54 for predicting no change"}}, "known_limit": "Against measurements of liquid metals on crystals with a gap, this method's works of separation did worse than predicting no change. They are those of ideal, clean faces, and can be many times the measured ones, above all on diamond, SiC and nitrides. Our DFT code often warns that a k-mesh, which is shifted off Γ, lacks the crystal's symmetry. For 107 bulk crystals with that warning, the HSE06 gaps were within 0.1 eV of VASP's. Its effect on the slabs is untested.", "warnings": ["Nothing tests how far the two crystals would react in time, or whether this interface could be grown. Other faces, endings or oxygen contents can give very different values."], "caution": "Some of these results are doubtful; see the notes after them.", "substrate": {"formula": "GeTe", "space_group": "R3m", "lattice_lengths_A": [4.177, 4.177, 10.751], "face": "(11-20)", "cells_in_the_ending": 1, "outer_planes_before_relaxing": "GeTe, GeTe at 2.1 Å", "on_the_relaxed_bare_face": "each element's outermost atom lies at a depth of 0.0 Å for Te and 0.2 Å for Ge", "hse06_gap_eV": 0.6, "r2scan_rvv10_gap_without_spin_orbit_coupling_eV": 0.55, "spin_orbit_coupling_included": true, "bare_ionisation_energy_eV": 4.65, "bare_electron_affinity_eV": 4.05}, "film": {"formula": "MoB2", "space_group": "R-3m", "lattice_lengths_A": [3.009, 3.009, 20.905], "face": "(10-11)", "cells_in_the_ending": 1, "outer_planes_before_relaxing": "MoB, MoB at 0.8 Å, B at 1.3 Å, B at 2.2 Å", "on_the_relaxed_bare_face": "each element's outermost atom lies at a depth of 0.0 Å for B and 0.2 Å for Mo", "note": "The lattice lengths are the unstrained crystal's, and the bare levels the strained film's.", "bare_work_function_eV": 4.43}, "fit": "5 cells of MoB₂(10-11) on 4 of GeTe(11-20), with [1-10-1] along [1-100], in 103.7 Å² and 238 atoms; the film is strained by +2.2% and −4.0% in the plane and +0.4% along its normal", "values": {"electron_barrier_eV": 0.45, "hole_barrier_eV": 0.15, "work_of_separation_J_per_m2": 2.05, "shortest_distance_across_A": 2.18, "interface_dipole_eV": -0.06}, "standard_errors": {}, "definitions": {"electron_barrier_eV": "The substrate's conduction edge less the Fermi level.", "hole_barrier_eV": "The Fermi level less the substrate's valence edge.", "work_of_separation_J_per_m2": "The energy to part the interface into two relaxed slabs, with the film still strained.", "shortest_distance_across_A": "The shortest distance between an atom of the substrate and one of the film.", "interface_dipole_eV": "How far joining raises the film's levels against the substrate's, from where a common vacuum level puts them."}, "search": ["the learned potential PET-MAD, with D3's dispersion, relaxed 48 placings of 3 pairs of endings, and has a work of separation of 2.20 J/m² for this one", "GeTe ends, before relaxing and in one cell of its face, in GeTe, GeTe at 2.1 Å", "MoB₂ ends, before relaxing and in one cell of its face, in MoB, MoB at 0.8 Å, B at 1.3 Å, B at 2.2 Å"], "other_endings": ["in the same DFT with MoB₂ ending in B, B at 0.9 Å, MoB at 1.4 Å, MoB at 2.1 Å, which ranks 0.20 J/m² behind: electron barrier 0.95 eV, hole barrier −0.35 eV, dipole +0.06 eV and work of separation 1.89 J/m², with a bare work function of 5.06 eV for MoB₂ and B–Ge nearest across (its joined cell's furthest atom, of Ge, moved 1.96 Å; less sure, for charge in r²SCAN's own bands, a negative barrier, a rearranged joined cell and the start of a reaction or of mixing)", "in the same DFT with MoB₂ ending in B, MoB at 0.5 Å, MoB at 1.2 Å, B at 1.7 Å, which ranks 0.26 J/m² behind: electron barrier 0.64 eV, hole barrier −0.03 eV, dipole +0.46 eV and work of separation 1.66 J/m², with a bare work function of 5.15 eV for MoB₂ and B–Ge nearest across (its joined cell's furthest atom, of Ge, moved 1.33 Å; less sure, for charge in r²SCAN's own bands, a negative barrier and a rearranged joined cell)"], "bonding": "shortest distance across 2.18 Å (B–Ge, the film's atom first); contacts within 1.17 times their covalent radii and 0.7 Å of both atoms' shortest: B–Ge 3.9 per nm² at 2.18–2.29 Å, B–Te 1.9 per nm² at 2.37–2.44 Å, Mo–Ge 7.7 per nm² at 2.60–2.73 Å, Mo–Te 8.7 per nm² at 2.73–2.95 Å", "structure": {"cell_A": [[-4.039, 6.002, 0.0], [-13.239, -6.002, 0.0], [0.0, 0.0, 50.4]], "symbols": "Ge Te Ge Te Ge Te Ge Te Ge Te Ge Te Ge Te Ge Te Ge Te Ge Te Ge Te Ge Te Ge Te Ge Te Ge Te Ge Te Ge Te Ge Te Ge Te Ge Te Ge Te Ge Te Ge Te Ge Te Ge Te Ge Te Ge Te Ge Te Ge Te Ge Te Ge Te Ge Te Ge Te Ge Te Ge Te Ge Te Ge Te Ge Te Ge Te Ge Te Ge Te Ge Te Ge Te Ge Te B B B Mo Mo B B B B Mo Mo B B B B Mo Mo B B B B Mo Mo B B B B Mo Mo B B B B Mo Mo B B B B Mo Mo B B B B Mo Mo B B B B Mo Mo B B B B Mo Mo B B B B Mo Mo B B B B Mo Mo B B B B Mo Mo B B B B Mo Mo B B B B Mo Mo B B B B Mo Mo B B B B Mo Mo B B B B Mo Mo B B B B Mo Mo B B B B Mo Mo B B B B Mo Mo B B B B Mo Mo B B B B Mo Mo B B B B Mo Mo B B B B Mo Mo B", "substrate_atoms": 88, "positions_from_the_learned_potential_A": [[-4.62, 0.07, 7.77], [-8.85, 2.76, 7.5], [-6.84, -3.07, 9.38], [-6.84, -0.22, 9.57], [-4.41, 0.08, 11.85], [-8.82, 2.79, 11.77], [-10.68, 2.99, 13.83], [-6.79, -0.21, 13.83], [-4.34, -0.01, 15.92], [-8.81, 2.79, 15.92], [-10.68, 2.99, 18.01], [-6.79, -0.21, 18.01], [-4.34, -0.01, 20.1], [-8.81, 2.79, 20.1], [-10.68, 2.99, 22.18], [-6.79, -0.21, 22.18], [-4.36, -0.09, 24.52], [-8.86, 2.79, 24.38], [-6.83, -2.99, 26.34], [-6.79, -0.21, 26.5], [-4.16, -0.48, 28.84], [-9.05, 2.7, 28.44], [-0.3, 0.07, 7.77], [-4.53, 2.76, 7.5], [-6.56, 2.94, 9.38], [-2.52, -0.22, 9.57], [-0.09, 0.08, 11.85], [-4.5, 2.79, 11.77], [-6.36, 2.99, 13.83], [-2.47, -0.21, 13.83], [-4.06, 5.99, 15.92], [-4.49, 2.79, 15.92], [-6.36, 2.99, 18.01], [-2.47, -0.21, 18.01], [-4.06, 5.99, 20.1], [-4.49, 2.79, 20.1], [-6.36, 2.99, 22.18], [-2.47, -0.21, 22.18], [-4.17, 5.93, 24.41], [-4.39, 2.78, 24.43], [-6.37, 3.05, 26.45], [-2.28, -0.22, 26.43], [-16.37, -0.15, 29.21], [-4.55, 2.52, 28.59], [-13.26, 0.07, 7.77], [-13.45, -3.24, 7.5], [-2.24, 2.94, 9.38], [-15.48, -0.22, 9.57], [-13.05, 0.08, 11.85], [-13.42, -3.21, 11.77], [-2.04, 2.99, 13.83], [-15.43, -0.21, 13.83], [-12.98, -0.01, 15.92], [-13.41, -3.21, 15.92], [-2.04, 2.99, 18.01], [-15.43, -0.21, 18.01], [-12.98, -0.01, 20.1], [-13.41, -3.21, 20.1], [-2.04, 2.99, 22.18], [-15.43, -0.21, 22.18], [-13.08, -0.02, 24.34], [-13.38, -3.23, 24.36], [-2.21, 3.06, 26.26], [-15.4, -0.21, 26.26], [-13.18, 0.64, 28.82], [-12.51, -2.29, 29.21], [-8.94, 0.07, 7.77], [-9.13, -3.24, 7.5], [-11.16, -3.07, 9.38], [-11.16, -0.22, 9.57], [-8.73, 0.08, 11.85], [-9.1, -3.21, 11.77], [-10.96, -3.01, 13.83], [-11.11, -0.21, 13.83], [-8.66, -0.01, 15.92], [-9.09, -3.21, 15.92], [-10.96, -3.01, 18.01], [-11.11, -0.21, 18.01], [-8.66, -0.01, 20.1], [-9.09, -3.21, 20.1], [-10.96, -3.01, 22.18], [-11.11, -0.21, 22.18], [-8.74, -0.03, 24.48], [-9.14, -3.2, 24.27], [-11.16, -2.9, 26.16], [-11.15, -0.17, 26.29], [-6.96, 0.2, 29.55], [-8.98, -2.51, 28.82], [-3.7, 3.48, 42.9], [-5.02, 2.87, 42.31], [-2.17, -0.18, 41.46], [-3.06, 1.96, 41.4], [-4.27, 4.87, 41.12], [-1.09, 0.99, 40.92], [-4.94, 2.7, 40.48], [-3.59, 3.25, 39.6], [-0.77, 0.2, 39.21], [-1.6, 2.24, 38.91], [-5.48, 4.01, 38.56], [-2.28, 0.07, 38.26], [-3.49, 3.0, 37.87], [-4.79, 2.34, 37.0], [-1.95, -0.72, 36.62], [-2.79, 1.33, 36.34], [-4.03, 4.3, 35.94], [-0.83, 0.35, 35.66], [-4.68, 2.09, 35.28], [-3.33, 2.63, 34.39], [-4.54, 5.56, 34.05], [-1.35, 1.63, 33.74], [-5.21, 3.39, 33.34], [-2.02, -0.55, 33.09], [-3.23, 2.41, 32.64], [-4.51, 1.71, 31.73], [-5.73, 4.66, 31.4], [-2.56, 0.68, 31.3], [-3.76, 3.77, 30.86], [-0.61, -0.19, 30.7], [-14.29, -1.32, 42.9], [-15.61, -1.94, 42.31], [-12.76, -4.98, 41.46], [-13.65, -2.84, 41.4], [-14.86, 0.07, 41.12], [-11.68, -3.81, 40.92], [-15.53, -2.1, 40.48], [-14.19, -1.55, 39.6], [-11.36, -4.6, 39.21], [-12.2, -2.56, 38.91], [-16.07, -0.79, 38.56], [-12.87, -4.73, 38.26], [-14.08, -1.8, 37.87], [-15.38, -2.46, 37.0], [-12.55, -5.52, 36.62], [-13.39, -3.48, 36.34], [-14.62, -0.5, 35.94], [-11.42, -4.45, 35.66], [-15.27, -2.73, 35.29], [-13.92, -2.17, 34.4], [-15.12, 0.77, 34.05], [-11.94, -3.18, 33.74], [-15.8, -1.42, 33.38], [-12.62, -5.34, 33.14], [-13.84, -2.42, 32.66], [-15.12, -3.1, 31.69], [-16.34, -0.15, 31.58], [-13.14, -4.12, 31.25], [-14.37, -1.05, 30.89], [-11.19, -5.04, 30.69], [-11.64, -0.12, 42.9], [-12.96, -0.74, 42.31], [-10.11, -3.78, 41.46], [-11.0, -1.64, 41.4], [-12.21, 1.27, 41.12], [-9.03, -2.61, 40.92], [-12.88, -0.9, 40.48], [-11.54, -0.35, 39.6], [-8.71, -3.4, 39.21], [-9.55, -1.36, 38.91], [-13.42, 0.41, 38.56], [-10.23, -3.53, 38.26], [-11.43, -0.6, 37.87], [-12.73, -1.26, 37.0], [-9.9, -4.32, 36.62], [-10.74, -2.28, 36.34], [-11.97, 0.7, 35.94], [-8.77, -3.25, 35.66], [-12.62, -1.52, 35.28], [-11.27, -0.97, 34.39], [-12.47, 1.96, 34.02], [-9.28, -1.99, 33.71], [-13.15, -0.22, 33.35], [-9.97, -4.14, 33.08], [-11.14, -1.24, 32.65], [-12.47, -1.89, 31.83], [-13.68, 1.05, 31.47], [-10.49, -2.88, 31.16], [-11.73, 0.05, 30.88], [-12.54, 2.12, 30.65], [-9.0, 1.08, 42.9], [-10.31, 0.46, 42.31], [-7.47, -2.58, 41.46], [-8.35, -0.44, 41.4], [-9.56, 2.47, 41.12], [-6.38, -1.41, 40.92], [-10.24, 0.3, 40.48], [-8.89, 0.85, 39.6], [-6.06, -2.2, 39.21], [-6.9, -0.16, 38.91], [-10.78, 1.61, 38.56], [-7.58, -2.33, 38.26], [-8.78, 0.6, 37.87], [-10.08, -0.06, 37.0], [-7.25, -3.12, 36.62], [-8.09, -1.08, 36.34], [-9.32, 1.9, 35.94], [-6.12, -2.05, 35.66], [-9.97, -0.32, 35.28], [-8.62, 0.22, 34.4], [-9.83, 3.15, 34.04], [-6.63, -0.78, 33.75], [-10.5, 0.97, 33.34], [-7.3, -2.96, 33.05], [-8.51, -0.04, 32.65], [-9.8, -0.68, 31.69], [-11.0, 2.23, 31.39], [-7.82, -1.7, 31.19], [-9.01, 1.29, 30.87], [-9.87, 3.36, 30.58], [-6.35, 2.28, 42.9], [-7.67, 1.67, 42.31], [-4.82, -1.38, 41.46], [-5.71, 0.76, 41.4], [-6.91, 3.67, 41.12], [-3.74, -0.21, 40.92], [-7.59, 1.5, 40.48], [-6.24, 2.05, 39.6], [-3.42, -1.0, 39.21], [-4.25, 1.04, 38.91], [-8.13, 2.81, 38.56], [-4.93, -1.13, 38.26], [-6.14, 1.8, 37.87], [-7.43, 1.14, 37.0], [-4.6, -1.92, 36.62], [-5.44, 0.12, 36.34], [-6.67, 3.1, 35.94], [-3.47, -0.85, 35.66], [-7.33, 0.88, 35.28], [-5.98, 1.44, 34.4], [-7.18, 4.36, 34.05], [-3.99, 0.43, 33.75], [-7.87, 2.16, 33.36], [-4.66, -1.78, 33.12], [-5.87, 1.22, 32.66], [-7.15, 0.51, 31.79], [-8.34, 3.45, 31.47], [-5.15, -0.5, 31.34], [-6.38, 2.49, 30.79], [-3.23, -1.42, 30.63]], "relaxed_positions_A": [[-4.62, 0.07, 7.77], [-8.85, 2.76, 7.5], [-6.84, -3.07, 9.38], [-6.84, -0.22, 9.57], [-4.41, 0.08, 11.85], [-8.82, 2.79, 11.77], [-10.68, 2.99, 13.83], [-6.79, -0.21, 13.83], [-4.34, -0.01, 15.92], [-8.81, 2.79, 15.92], [-10.68, 2.99, 18.01], [-6.79, -0.21, 18.01], [-4.34, -0.01, 20.1], [-8.81, 2.79, 20.1], [-10.68, 2.99, 22.18], [-6.79, -0.21, 22.18], [-4.3, -0.11, 24.5], [-8.8, 2.81, 24.31], [-6.81, -2.93, 26.27], [-6.74, -0.18, 26.43], [-4.15, -0.6, 28.74], [-9.09, 2.65, 28.37], [-0.3, 0.07, 7.77], [-4.53, 2.76, 7.5], [-6.56, 2.94, 9.38], [-2.52, -0.22, 9.57], [-0.09, 0.08, 11.85], [-4.5, 2.79, 11.77], [-6.36, 2.99, 13.83], [-2.47, -0.21, 13.83], [-4.06, 5.99, 15.92], [-4.49, 2.79, 15.92], [-6.36, 2.99, 18.01], [-2.47, -0.21, 18.01], [-4.06, 5.99, 20.1], [-4.49, 2.79, 20.1], [-6.36, 2.99, 22.18], [-2.47, -0.21, 22.18], [-4.16, 5.93, 24.39], [-4.38, 2.78, 24.39], [-6.33, 3.0, 26.39], [-2.31, -0.26, 26.43], [-16.3, -0.25, 29.12], [-4.57, 2.45, 28.52], [-13.26, 0.07, 7.77], [-13.45, -3.24, 7.5], [-2.24, 2.94, 9.38], [-15.48, -0.22, 9.57], [-13.05, 0.08, 11.85], [-13.42, -3.21, 11.77], [-2.04, 2.99, 13.83], [-15.43, -0.21, 13.83], [-12.98, -0.01, 15.92], [-13.41, -3.21, 15.92], [-2.04, 2.99, 18.01], [-15.43, -0.21, 18.01], [-12.98, -0.01, 20.1], [-13.41, -3.21, 20.1], [-2.04, 2.99, 22.18], [-15.43, -0.21, 22.18], [-13.03, -0.02, 24.3], [-13.4, -3.2, 24.35], [-2.24, 3.03, 26.23], [-15.44, -0.24, 26.33], [-12.87, 0.71, 28.55], [-12.52, -2.28, 29.14], [-8.94, 0.07, 7.77], [-9.13, -3.24, 7.5], [-11.16, -3.07, 9.38], [-11.16, -0.22, 9.57], [-8.73, 0.08, 11.85], [-9.1, -3.21, 11.77], [-10.96, -3.01, 13.83], [-11.11, -0.21, 13.83], [-8.66, -0.01, 15.92], [-9.09, -3.21, 15.92], [-10.96, -3.01, 18.01], [-11.11, -0.21, 18.01], [-8.66, -0.01, 20.1], [-9.09, -3.21, 20.1], [-10.96, -3.01, 22.18], [-11.11, -0.21, 22.18], [-8.69, -0.02, 24.4], [-9.15, -3.19, 24.27], [-11.17, -2.87, 26.18], [-11.08, -0.13, 26.23], [-6.98, 0.19, 29.47], [-8.97, -2.52, 28.73], [-3.72, 3.48, 42.87], [-5.04, 2.87, 42.28], [-2.19, -0.18, 41.43], [-3.07, 1.97, 41.37], [-4.28, 4.87, 41.09], [-1.11, 0.99, 40.89], [-4.96, 2.71, 40.45], [-3.61, 3.25, 39.56], [-0.78, 0.21, 39.18], [-1.62, 2.25, 38.88], [-5.5, 4.02, 38.53], [-2.3, 0.07, 38.23], [-3.5, 3.0, 37.84], [-4.8, 2.34, 36.97], [-1.97, -0.71, 36.59], [-2.81, 1.33, 36.31], [-4.04, 4.31, 35.91], [-0.84, 0.35, 35.63], [-4.7, 2.1, 35.24], [-3.35, 2.62, 34.35], [-4.57, 5.58, 34.02], [-1.36, 1.63, 33.69], [-5.23, 3.37, 33.28], [-2.03, -0.56, 33.03], [-3.25, 2.4, 32.6], [-4.52, 1.68, 31.68], [-5.72, 4.64, 31.35], [-2.56, 0.66, 31.24], [-3.77, 3.74, 30.79], [-0.6, -0.22, 30.63], [-14.31, -1.32, 42.87], [-15.63, -1.93, 42.28], [-12.78, -4.98, 41.43], [-13.67, -2.83, 41.37], [-14.88, 0.07, 41.09], [-11.7, -3.81, 40.89], [-15.55, -2.09, 40.45], [-14.2, -1.55, 39.56], [-11.38, -4.6, 39.18], [-12.21, -2.55, 38.88], [-16.09, -0.79, 38.53], [-12.89, -4.73, 38.23], [-14.1, -1.8, 37.84], [-15.39, -2.46, 36.97], [-12.56, -5.52, 36.59], [-13.4, -3.47, 36.31], [-14.63, -0.5, 35.91], [-11.43, -4.45, 35.63], [-15.29, -2.72, 35.25], [-13.94, -2.18, 34.36], [-15.14, 0.79, 34.01], [-11.95, -3.18, 33.69], [-15.83, -1.43, 33.34], [-12.62, -5.35, 33.09], [-13.85, -2.43, 32.62], [-15.13, -3.12, 31.65], [-16.34, -0.17, 31.53], [-13.14, -4.15, 31.19], [-14.38, -1.1, 30.84], [-11.19, -5.08, 30.66], [-11.66, -0.12, 42.87], [-12.98, -0.73, 42.28], [-10.13, -3.78, 41.43], [-11.02, -1.63, 41.37], [-12.23, 1.27, 41.09], [-9.05, -2.61, 40.89], [-12.9, -0.89, 40.45], [-11.55, -0.35, 39.56], [-8.73, -3.4, 39.18], [-9.56, -1.35, 38.88], [-13.44, 0.41, 38.53], [-10.24, -3.53, 38.23], [-11.45, -0.6, 37.84], [-12.75, -1.26, 36.97], [-9.91, -4.32, 36.59], [-10.75, -2.27, 36.31], [-11.99, 0.71, 35.91], [-8.79, -3.25, 35.63], [-12.64, -1.51, 35.24], [-11.28, -0.99, 34.35], [-12.49, 1.97, 33.99], [-9.29, -1.99, 33.65], [-13.18, -0.22, 33.3], [-9.98, -4.17, 33.03], [-11.17, -1.23, 32.6], [-12.48, -1.91, 31.77], [-13.68, 1.03, 31.4], [-10.49, -2.9, 31.14], [-11.75, 0.03, 30.8], [-12.54, 2.1, 30.6], [-9.01, 1.08, 42.87], [-10.33, 0.47, 42.28], [-7.48, -2.58, 41.43], [-8.37, -0.43, 41.37], [-9.58, 2.47, 41.09], [-6.4, -1.41, 40.89], [-10.25, 0.31, 40.45], [-8.91, 0.85, 39.56], [-6.08, -2.2, 39.18], [-6.92, -0.15, 38.88], [-10.79, 1.61, 38.53], [-7.59, -2.33, 38.23], [-8.8, 0.6, 37.84], [-10.1, -0.06, 36.97], [-7.27, -3.12, 36.59], [-8.11, -1.07, 36.31], [-9.34, 1.91, 35.91], [-6.14, -2.05, 35.63], [-9.99, -0.32, 35.23], [-8.64, 0.21, 34.35], [-9.85, 3.17, 34.01], [-6.65, -0.78, 33.7], [-10.53, 0.95, 33.29], [-7.31, -2.97, 33.01], [-8.54, -0.04, 32.6], [-9.82, -0.69, 31.63], [-11.01, 2.21, 31.36], [-7.85, -1.74, 31.17], [-9.02, 1.27, 30.79], [-9.88, 3.33, 30.58], [-6.36, 2.28, 42.87], [-7.68, 1.67, 42.28], [-4.84, -1.38, 41.43], [-5.72, 0.77, 41.37], [-6.93, 3.67, 41.09], [-3.75, -0.21, 40.89], [-7.61, 1.51, 40.45], [-6.26, 2.05, 39.56], [-3.43, -1.0, 39.18], [-4.27, 1.05, 38.88], [-8.15, 2.81, 38.53], [-4.95, -1.13, 38.23], [-6.15, 1.8, 37.84], [-7.45, 1.14, 36.97], [-4.62, -1.91, 36.59], [-5.46, 0.13, 36.31], [-6.69, 3.11, 35.91], [-3.49, -0.85, 35.63], [-7.35, 0.88, 35.24], [-5.99, 1.42, 34.35], [-7.2, 4.38, 34.01], [-3.99, 0.43, 33.7], [-7.89, 2.17, 33.31], [-4.67, -1.78, 33.06], [-5.89, 1.21, 32.61], [-7.16, 0.49, 31.73], [-8.35, 3.43, 31.42], [-5.18, -0.51, 31.27], [-6.39, 2.48, 30.76], [-3.23, -1.42, 30.6]], "largest_force_eV_per_A": 0.046}, "notes_on_the_results": {"warnings": ["The joined cell has rearranged, moving an atom of Ge in GeTe by 2.0 Å, and another search could end elsewhere.", "The crystals have begun to react or mix, and the values include that. These atoms have lost at least half of their shortest bonds to their own crystal, and are bonded to the other: 1 Ge of GeTe (from Te to B).", "The comparison with measurements had no search of the whole zone, and took every spin–orbit shift from r²SCAN, so it doesn't test how the edges of GeTe are found here."]}, "run_times": ["structure search with the learned potential PET-MAD and D3 (238 atoms): 905 s on 16 vCPUs (AMD EPYC).", "r²SCAN+rVV10 potentials and edges of a bulk crystal in our DFT code (2 atoms): 11 s on 16 vCPUs (AMD EPYC).", "HSE06 band edges of a bulk crystal in our DFT code (2 atoms): 11 s on 16 vCPUs (AMD EPYC).", "r²SCAN+rVV10 relaxation of a slab in our DFT code, 7 runs (88 to 238 atoms): 81 to 1,330 s each on 16 vCPUs (AMD EPYC, Intel Xeon).", "r²SCAN+rVV10 single point of a slab in our DFT code, 3 runs (238 atoms): 247 to 493 s each on 60 vCPUs (Intel Xeon).", "r²SCAN+rVV10 single point of a slab in our DFT code, 4 runs (88 to 150 atoms): 78 to 184 s each on 16 vCPUs (Intel Xeon).", "HSE06 band edges of GeTe, at listed points and over the zone, in our DFT code (2 atoms): 11 s on 16 vCPUs (AMD EPYC).", "HSE06 band edges of GeTe over the zone, without and with spin–orbit coupling, each started from r²SCAN, in our DFT code (2 atoms): 110 s on 16 vCPUs (Intel Xeon)."]}